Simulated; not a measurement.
{"title": "Diffusion of F through Ru, as an interstitial", "series": ["F in elemental metals, between the sites", "Light impurities in Ru, between the sites"], "method": "Plane-wave PAW DFT in VASP 6.6.1, in a neutral periodic cell of the ideal crystal, of fixed size, with no spin–orbit coupling. The supercells have no spin, though PBEsol tested the guest's main structures for a moment. The learned potentials PET-OMat-S 1.0 and PET-MAD-S 1.6 proposed structures and shaped the optimiser's steps, and give none of the values. r²SCAN relaxed them with quicker settings: a coarse 3×3×2 k-mesh, a smearing of 0.2 eV, a cutoff of 400 eV, and softer PAW datasets, some with fewer semicore shells. Those also gave the guest's force constants, by central differences with the host held still. Its final energies are single points at 500 eV, with the recommended or harder datasets, on a 6×6×5 mesh in the coarse mesh's density (Harris's energy), extrapolated from a smearing of 0.1 eV to none. For those each structure was given any symmetry that it had within 0.1 Å, and stretched to those datasets' lattice, which was relaxed at 800 eV. r²SCAN+rVV10, PBEsol and RPBE gave single points at those structures on the coarse mesh, stretched to each one's own lattice (for r²SCAN+rVV10 only to first order, by the pressure), and take r²SCAN's correction for the mesh and its force constants. Each relaxed its own gases and elements.", "search": "Between them the potentials found 5 forms and tried 60 paths. r²SCAN's runs on those that could matter numbered 8 for single points, 1 for relaxations and 2 for searches for saddles. Each new saddle that converged was followed down to its ends. Twenty random cases were searched again, harder and from another seed but with the same potentials. They gave no path that was over 0.02 eV (1%) lower. The guest may push out a host atom that stays near, but the crystal has no other defect. In a real film, grain boundaries are often much faster than the lattice.", "definitions": "A migration barrier is the highest saddle of the lowest path found on which the guest can travel without end in those directions, over its lowest form. Directions are on the conventional cell's three axes. The diffusivity is a lone interstitial's, from harmonic transition-state theory for each hop found, summed over the crystal's network of them. It counts only the guest's own vibrations, and leaves out the host's, tunnelling, recrossing, expansion, melting and changes of phase. The theory fails where a barrier is under a few kT, and an error of 0.1 eV is 0.75 decades at 400 °C. The activation energy and D₀ are those of the tangent to ln D against 1/kT. The permeability is the interstitials' steady flux times a film's thickness, with 1 bar of each named gas on one side and no guest on the other. It assumes a dilute solution, surfaces in equilibrium with the gases, and that no compound of the guest forms, so under a reactive gas it's only a coefficient, to be scaled down to the guest's real activity. A relaxation volume is the defect's swelling of the crystal at a fixed shape: the rise in the cell's pressure times its volume, over the bulk modulus for an even scaling of the perfect crystal. A free crystal's can differ much where the crystal is anisotropic or its atoms shift under pressure, and a small one even in sign. The strain energy is roughly what the even swelling would release, and hasn't been taken off.", "known_errors": "We found no sound measurement for this sort of guest and host, so these values are unchecked. In tests, a still finer mesh moved barriers by up to 0.04 eV (3%) in eight cases, harder datasets at 600 eV by up to 0.01 eV (1%) in six, and a self-consistent density by as much in five. The fine mesh's own correction can be 0.2 eV (about 10%), so the path that the coarse one chose may not be quite the lowest. The cell's size wasn't tested. Relaxation volumes come from the coarse mesh, and were up to 12% off for five interstitials, and probably about 20% for copper's vacancy, though one doubtful test gave 50%. A hop that seemed to lie well under the highest had only one single point, which can miss its top.", "host": {"name": "Ru", "structure": "hexagonal close-packed", "space_group": "P6_3/mmc (194)", "r²SCAN lattice constants, Å": [2.708, 2.708, 4.268], "r²SCAN bulk modulus, under a uniform stretch with no relaxation, GPa": 339, "supercell": "96 sites, about 11 Å or more from their images"}, "traps": "In r²SCAN, a vacancy binds this guest by 4.25 eV. With vacancies in equilibrium, r²SCAN has only about 10^-12 of the guests as interstitials at 400 °C. So a measured diffusivity would be that much lower, unless the guest moves faster with vacancies, which wasn't calculated. Such traps lower the effective diffusivity, but not the steady permeation by interstitials.", "values": {"migration barrier along [0 0 1], eV": {"static": {"r²SCAN": 0.56, "r²SCAN+rVV10": 0.54, "PBEsol": 0.47, "RPBE": 0.46}, "with zero-point energies": {"r²SCAN": 0.54, "r²SCAN+rVV10": 0.53, "PBEsol": 0.46, "RPBE": 0.45}}, "migration barrier in all three dimensions, eV": {"static": {"r²SCAN": 0.96, "r²SCAN+rVV10": 0.96, "PBEsol": 0.89, "RPBE": 0.82}, "with zero-point energies": {"r²SCAN": 0.93, "r²SCAN+rVV10": 0.94, "PBEsol": 0.87, "RPBE": 0.79}}, "agreement": "r²SCAN, r²SCAN+rVV10, PBEsol and RPBE put the lowest static barrier from 0.46 to 0.56 eV, a spread of 18% of r²SCAN's value.", "diffusivity in the fastest direction": {"direction, in r²SCAN at 400 °C": "along [0 0 1]", "log₁₀ D, with D in m²/s": {"100 °C": {"r²SCAN": -14.2, "r²SCAN+rVV10": -14.1, "PBEsol": -13.1, "RPBE": -12.9}, "400 °C": {"r²SCAN": -10.9, "r²SCAN+rVV10": -10.8, "PBEsol": -10.2, "RPBE": -10.1}, "800 °C": {"r²SCAN": -9.3, "r²SCAN+rVV10": -9.2, "PBEsol": -8.9, "RPBE": -8.8}}, "activation energy at 400 °C, eV": {"r²SCAN": 0.56, "r²SCAN+rVV10": 0.55, "PBEsol": 0.47, "RPBE": 0.46}, "log₁₀ D₀ at 400 °C, with D₀ in m²/s": {"r²SCAN": -6.7, "r²SCAN+rVV10": -6.7, "PBEsol": -6.7, "RPBE": -6.7}}, "diffusivity in the slowest direction": {"direction, in r²SCAN at 400 °C": "within the (0 0 1) plane", "log₁₀ D, with D in m²/s": {"100 °C": {"r²SCAN": -19.3, "r²SCAN+rVV10": -19.3, "PBEsol": -18.4, "RPBE": -17.4}, "400 °C": {"r²SCAN": -13.5, "r²SCAN+rVV10": -13.6, "PBEsol": -13.0, "RPBE": -12.5}, "800 °C": {"r²SCAN": -10.9, "r²SCAN+rVV10": -10.9, "PBEsol": -10.5, "RPBE": -10.2}}, "activation energy at 400 °C, eV": {"r²SCAN": 0.96, "r²SCAN+rVV10": 0.96, "PBEsol": 0.89, "RPBE": 0.81}, "log₁₀ D₀ at 400 °C, with D₀ in m²/s": {"r²SCAN": -6.4, "r²SCAN+rVV10": -6.4, "PBEsol": -6.4, "RPBE": -6.4}}, "log₁₀ of the permeability in the fastest direction, in atoms m⁻¹ s⁻¹": {"under F₂": {"100 °C": {"r²SCAN": -32.6, "r²SCAN+rVV10": -32.6, "PBEsol": -37.9, "RPBE": -37.9}, "400 °C": {"r²SCAN": -10.2, "r²SCAN+rVV10": -10.2, "PBEsol": -13.1, "RPBE": -13.1}, "800 °C": {"r²SCAN": 0.3, "r²SCAN+rVV10": 0.2, "PBEsol": -1.6, "RPBE": -1.6}}, "under HF and H₂": {"100 °C": {"r²SCAN": -70.0, "r²SCAN+rVV10": -70.0, "PBEsol": -75.0, "RPBE": -73.6}, "400 °C": {"r²SCAN": -31.1, "r²SCAN+rVV10": -31.1, "PBEsol": -33.9, "RPBE": -33.1}, "800 °C": {"r²SCAN": -13.0, "r²SCAN+rVV10": -13.0, "PBEsol": -14.7, "RPBE": -14.2}}}}, "the lowest form, in r²SCAN": {"form": "The guest lies 1.48 Å from the nearest site, which is one of Ru.", "guest's nearest atoms' distances, Å": {"Ru": [1.93, 1.98, 1.98, 1.98]}, "guest's Bader charge, e": -0.69, "guest's Bader volume, Å³": 6.7, "quanta of the guest's vibrations, meV": [60, 60, 77], "relaxation volume, Å³": 13.5, "strain energy of the fixed cell, eV": 0.15, "atoms around the guest (x y z from it, Å)": "Ru 0.00 0.00 -1.93; Ru 1.57 -0.91 0.79; Ru -1.57 -0.91 0.79; Ru 0.00 1.82 0.79; Ru 0.00 0.00 2.79; Ru 2.70 -0.01 -1.51; Ru -2.70 -0.01 -1.51; Ru -1.34 2.35 -1.51; Ru 1.34 2.35 -1.51; Ru 1.36 -2.33 -1.51; Ru -1.36 -2.33 -1.51; Ru 2.69 1.55 0.65; Ru -2.69 1.55 0.65; Ru 0.00 -3.11 0.65"}, "the highest saddle for travel along [0 0 1], in r²SCAN": {"on a hop in which": "the guest moves 1.27 Å", "form": "The guest lies 1.56 Å from the nearest site, which is one of Ru.", "guest's nearest atoms' distances, Å": {"Ru": [1.9, 1.9, 1.9]}, "guest's Bader charge, e": -0.7, "guest's Bader volume, Å³": 6.6, "quanta of the guest's vibrations across the path, meV": [85, 85], "relaxation volume, Å³": 13.1, "strain energy of the fixed cell, eV": 0.14, "atoms around the guest (x y z from it, Å)": "Ru 0.00 -1.90 0.00; Ru 1.64 0.95 0.00; Ru -1.64 0.95 0.00; Ru 1.39 -0.80 -2.17; Ru -1.39 -0.80 -2.17; Ru 0.00 1.60 -2.17; Ru 1.39 -0.80 2.17; Ru -1.39 -0.80 2.17; Ru 0.00 1.60 2.17; Ru 2.72 -1.57 0.00; Ru -2.72 -1.57 0.00; Ru 0.00 3.14 0.00"}, "the highest saddle for travel in all three dimensions, in r²SCAN": {"on a hop in which": "the guest moves 1.59 Å", "form": "The guest lies 1.56 Å from the nearest site, which is one of Ru.", "guest's nearest atoms' distances, Å": {"Ru": [1.93, 1.93, 1.96]}, "guest's Bader charge, e": -0.72, "guest's Bader volume, Å³": 6.8, "quanta of the guest's vibrations across the path, meV": [74, 75], "relaxation volume, Å³": 13.8, "strain energy of the fixed cell, eV": 0.16, "atoms around the guest (x y z from it, Å)": "Ru 0.85 -1.42 -0.99; Ru -0.80 1.45 -0.99; Ru -0.81 -0.47 1.72; Ru 2.07 1.20 -0.81; Ru 2.07 -0.43 1.40; Ru 0.66 2.00 1.40; Ru -2.09 -1.21 -0.81; Ru -0.68 -0.39 -2.91; Ru -2.03 1.94 1.36; Ru 0.67 -2.73 1.36"}, "path": {"about": "These hops can be repeated without end, with any steps between forms that differ by under 0.35 Å, which are taken to have no barrier and aren't listed. Energies here are r²SCAN's with the quicker settings, which can be 0.1 eV or more off, over form A, which is the lowest. A form with no energy wasn't fully relaxed in DFT, and its shape may be a learned potential's. A is in none of these hops, so the barrier includes their forms' height over it, and reaching them from A may cost more.", "forms": {"A": {"energy, eV": 0.0, "form": "The guest lies 1.48 Å from the nearest site, which is one of Ru.", "guest's nearest atoms' distances, Å": {"Ru": [1.93, 1.98, 1.98, 1.98]}}, "B": {"energy, eV": null, "form": "The guest lies 1.69 Å from the nearest site, which is one of Ru.", "guest's nearest atoms' distances, Å": {"Ru": [1.99, 1.99, 1.99, 2.32, 2.32, 2.32]}}}, "hops": [{"from": "B", "to": "B", "in which": "the guest moves 1.27 Å", "top, eV": 0.57}]}, "run_times": ["a perfect crystal, relaxed in r²SCAN in VASP, 3 runs (2 atoms): 57 to 216 s each on 32 vCPUs (AMD EPYC, Intel Xeon).", "a perfect crystal, relaxed in PBEsol in VASP, 2 runs (2 atoms): 61 to 92 s each on 32 vCPUs (AMD EPYC).", "a perfect crystal, relaxed in RPBE in VASP, 2 runs (2 atoms): 104 to 131 s each on 32 vCPUs (AMD EPYC).", "a perfect crystal, relaxed in r²SCAN+rVV10 in VASP, 2 runs (2 atoms): 146 to 169 s each on 32 vCPUs (AMD EPYC, Intel Xeon).", "a reference gas, relaxed in r²SCAN in VASP, with its vibrations, 3 runs (2 atoms): 197 to 355 s each on 16 vCPUs (AMD EPYC, Intel Xeon).", "a reference gas, relaxed in PBEsol in VASP, with its vibrations, 3 runs (2 atoms): 142 to 195 s each on 16 vCPUs (AMD EPYC, Intel Xeon).", "a reference gas, relaxed in RPBE in VASP, with its vibrations, 3 runs (2 atoms): 90 to 153 s each on 16 vCPUs (AMD EPYC).", "a reference gas, relaxed in r²SCAN+rVV10 in VASP, with its vibrations, 3 runs (2 atoms): 550 to 829 s each on 16 vCPUs (AMD EPYC).", "single points in r²SCAN and r²SCAN+rVV10 in VASP, with Bader charges by critic2, and r²SCAN's levels on the fine mesh, 4 runs (96 to 97 atoms): 4,371 to 11,195 s each on 32 vCPUs (AMD EPYC).", "a PBEsol single point in VASP, on the coarse mesh, 4 runs (96 to 97 atoms): 1,315 to 3,658 s each on 16 vCPUs (AMD EPYC, Intel Xeon).", "a RPBE single point in VASP, on the coarse mesh, 4 runs (96 to 97 atoms): 2,048 to 4,024 s each on 16 vCPUs (AMD EPYC, Intel Xeon).", "a search for forms and paths with the learned potential PET-OMat-S 1.0, which only proposes structures (97 atoms): 595 s on 8 vCPUs (AMD EPYC).", "a search for forms and paths with the learned potential PET-MAD-S 1.6, which only proposes structures (97 atoms): 1,088 s on 8 vCPUs (AMD EPYC).", "the choice of the next runs, with any further paths from the learned potential PET-OMat-S 1.0, 3 runs: 2 to 27 s each on 4 vCPUs (AMD EPYC, Intel Xeon).", "a r²SCAN single point in VASP, to screen a proposed structure, 8 runs (97 atoms): 767 to 1,823 s each on 16 vCPUs (AMD EPYC, Intel Xeon).", "a r²SCAN relaxation in VASP, with the guest's force constants (97 atoms): 3,876 s on 32 vCPUs (AMD EPYC).", "a r²SCAN search for a saddle in VASP, with the guest's force constants and a descent to its ends, 2 runs (97 atoms): 5,842 to 6,241 s each on 32 vCPUs (AMD EPYC).", "PBEsol single points in VASP, with and without spin, 2 runs (97 atoms): 2,992 to 3,889 s each on 16 vCPUs (AMD EPYC)."]}